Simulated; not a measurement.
{"formula": "Ba4Hf3TiO12", "space_group": "Amm2", "property": "surface energy and band edges", "of": {"face": "(1 1 1)", "terminations": ["half a plane of BaO, with HfO2 at 0.49 Å, BaO at 0.99 Å and HfO at 1.51 Å beneath it as cut", "half a plane of BaO, with 2 O at 0.51 Å beneath it as cut"]}, "method": {"name": "r²SCAN on a slab", "program": "dft"}, "notes": ["The cut leaves half of one plane on each side, and a face that ends in a whole plane can have very different values.", "The slab's two sides differ, so its energy and stress are their means, and any pair of numbers is in the order of the terminations.", "The slab is bare and stoichiometric. A learned potential (PET-OMat) chose its cut.", "The values leave out spin–orbit coupling.", "The remaining notes are on the crystal's structure and ground state.", "In a wide-gap oxide of Ti, V, Nb, Ta, Mo or W, the gap in r²SCAN is typically 0 to 15% below the measured edge of absorption, by our tests."], "caution": "Some of these results are doubtful; see the notes after them.", "structure": {"cell": {"a": 16.438, "b": 5.881, "c": 5.898}, "sites": [["Ba", "4c", 0.1272, 0, 0], ["Ba", "4c", 0.3808, 0, 0.0103], ["Hf", "2a", 0, 0, 0.4995], ["Hf", "4c", 0.2543, 0, 0.501], ["Ti", "2b", 0.5, 0, 0.5349], ["O", "4c", 0.1273, 0, 0.4989], ["O", "4c", 0.3822, 0, 0.4903], ["O", "4d", 0, 0.2501, 0.2495], ["O", "4e", 0.5, 0.2382, 0.7372], ["O", "8f", 0.2539, 0.2497, 0.7497]], "relaxed_in": "r²SCAN", "starting_structure": "a guess, made by putting other elements into another crystal's structure, and relaxing or resizing it with learned potentials", "slab": {"atoms": 200, "thickness_A": 20.2, "surface_cell": {"a": 8.33, "b": 16.96, "gamma": 90.0}}}, "values": {"mean_surface_energy_J_per_m2": null, "ionisation_energy_eV": null, "electron_affinity_eV": null}, "ground_state": {"method": "r²SCAN", "program": "dft", "energy_above_hull_meV_per_atom": 2, "magnetic_order": "none"}, "notes_on_the_results": {"notes": ["Those differ slightly, which adds to the error of any difference between the runs, and can by itself fail a check.", "As cut, the slab has an electric field inside, from a polar cut or from charge that passes between its sides, and it wasn't relaxed. Another termination of this face needn't have one. Such a field tilts a slab's levels, and makes its energy depend on its thickness. So its figures are unreliable, and none is given as a value.", "The cut breaks 25.5 Ba–O (2.83 to 3.07 Å), 5.0 Hf–O (2.08 to 2.10 Å) and 2.1 Ti–O (1.95 to 2.34 Å) bonds per nm², for the two new faces together."], "on_the_method": {"known_error": "None applies, since it gives no value."}}, "run_times": {"this_property": ["The learned potential PET-OMat, first guess at the structure, which DFT may not use (20 atoms): 7 s on 4 vCPUs (AMD EPYC).", "The learned potential PET-OMat, screening and relaxations of candidate slabs, 4 runs (at most 128 atoms): from 78 s (1 face) to 8.5 min (14 faces) on 16 vCPUs, summing to 15 min.", "r²SCAN single point, 22 runs: from 16 s (40 atoms, 25 k-points, cell with vacuum) to 19 min (100 atoms, 52 k-points, cell with vacuum) on 16 vCPUs, summing to 1.9 h.", "r²SCAN single point, 8 runs (20 atoms): from 18 s (9 k-points, cell with vacuum) to 89 s (60 k-points) on 4 vCPUs (Intel Xeon), summing to 7.5 min.", "r²SCAN single point, 2 runs (200 atoms, 28 k-points, cell with vacuum): 22 to 23 min each on 32 vCPUs (Intel Xeon).", "r²SCAN relaxation in a fixed cell, 6 runs (cell with vacuum): from 15 s (20 atoms, 16 k-points, 7 steps) to 3.4 min (100 atoms, 4 k-points, 8 steps) on 16 vCPUs (Intel Xeon), summing to 5.8 min.", "r²SCAN single point with band energies, 3 runs (cell with vacuum): from 60 s (40 atoms, 25 k-points, bands at 34 k-points) to 7.5 min (100 atoms, 10 k-points, bands at 26 k-points) on 16 vCPUs (Intel Xeon), summing to 10 min.", "r²SCAN single point with band energies (20 atoms, 32 k-points, bands at 1 k-point): 36 s on 4 vCPUs (Intel Xeon).", "HSE06 single point with band energies (20 atoms, 32 k-points, bands at 1 k-point): 16 s on 16 vCPUs (AMD EPYC).", "HSE06 single point, 3 runs (cell with vacuum): from 29 s (20 atoms, 9 k-points) to 2.7 min (60 atoms, 3 k-points) on 16 vCPUs, summing to 3.7 min.", "r²SCAN single point, 2 runs (100 atoms, cell with vacuum): 11 min (10 k-points) and 39 min (52 k-points) on 16 vCPUs (Intel Xeon).", "Together these used 77 vCPU-hours.", "These runs were for 9 cuts of its faces together."]}}